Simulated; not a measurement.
{"material": "C2/c Y₂GeO₅(110) on Fmmm Rb₂P₃(111)", "family": "junctions of semiconductors and insulators", "design": {"substrate": "Rb2P3", "film": "Y2GeO5", "fit": 1}, "method": "One abrupt interface between two stoichiometric slabs in vacuum, at 0 K, with the film strained to the substrate. Indices are on the axes of each space group's standard setting. Each crystal was relaxed beforehand in r²SCAN+rVV10 in VASP. The learned potential PET-MAD ranked its faces and endings, and with D3 chose the arrangement, and but for magnetic metals and some other magnets set the film's thinning and inner displacements and each slab's far face, which DFT holds as they are. r²SCAN+rVV10 in our DFT code (PAW, 480 eV, dipole correction) relaxed up to 6 Å on each side of the interface, and the same atoms of each slab alone, for up to three pairs of endings. The values are those of the pair with the highest work of separation less the cost of its two cuts, which is the potential's less what the bare slabs gain in DFT. Band edges are those of the unstrained bulk crystals in HSE06, plus any spin–orbit shift from r²SCAN in VASP, lined up by the atoms' potentials in each slab's middle, and followed to the interface along any field there.", "check_against_measurements": {"summary": "The valence offsets were compared with published measurements on 103 pairs, whatever face was measured, and the conduction offsets on 40, many of them derived from measured gaps. They were 0.91 and 0.93 eV off (root mean square). Half of the valence offsets were within 0.38 eV, but 19 missed by over 1 eV, and the worst by 3.9 eV. Sorted afterwards, those with a face that is said to be made neutral by a partly filled plane, or with a warning of a field, did no better than predicting no change, and those with a gap of over 6 eV were about 1.2 eV off. The work and the dipole are unchecked. About a fifth of the library was added after this comparison: most of its magnets, ordered alloys and semimetals, every crystal of over 24 atoms, and those with Pr, Nd or a noble gas.", "properties": {"valence offset": {"bar": "missed, with a mean error in a change of 0.92 eV, against a bar of 0.35 and 1.76 for predicting no change", "least_change_taken_as_resolved": "0.95 eV"}, "conduction offset": {"bar": "missed, with a mean error in a change of 0.70 eV, against a bar of 0.35 and 1.42 for predicting no change", "least_change_taken_as_resolved": "0.95 eV"}}}, "known_limit": "Our DFT code often warns that a k-mesh, which is shifted off Γ, lacks the crystal's symmetry. For 107 bulk crystals with that warning, the HSE06 gaps were within 0.1 eV of VASP's. Its effect on the slabs is untested.", "warnings": ["Only those faces of Y₂GeO₅ that have small cells were tried, so it may have one of lower energy.", "Nothing tests how far the two crystals would react in time, or whether this interface could be grown. Other faces, endings or oxygen contents can give very different values."], "substrate": {"formula": "Rb2P3", "space_group": "Fmmm", "lattice_lengths_A": [8.96, 9.588, 14.57], "face": "(111)", "cells_in_the_ending": 1, "outer_planes_before_relaxing": "Rb₂P, P₂ at 0.8 Å, P₂ at 2.5 Å", "on_the_relaxed_bare_face": "each element's outermost atom lies at a depth of 0.0 Å for P and 0.1 Å for Rb", "hse06_gap_eV": 1.36, "r2scan_rvv10_gap_without_spin_orbit_coupling_eV": 0.94, "spin_orbit_coupling_included": true, "bare_ionisation_energy_eV": 2.76, "bare_electron_affinity_eV": 1.4}, "film": {"formula": "Y2GeO5", "space_group": "C2/c", "lattice_lengths_A": [14.874, 6.804, 10.409], "face": "(110)", "cells_in_the_ending": 1, "outer_planes_before_relaxing": "GeO₂, O₂ at 0.3 Å, Y₂O at 0.8 Å, YGeO at 1.2 Å", "on_the_relaxed_bare_face": "each element's outermost atom lies at a depth of 0.0 Å for O, 0.8 Å for Ge and 1.1 Å for Y", "note": "The lattice lengths are the unstrained crystal's, and the bare levels the strained film's.", "hse06_gap_eV": 5.86, "r2scan_rvv10_gap_without_spin_orbit_coupling_eV": 4.73, "spin_orbit_coupling_included": true, "bare_ionisation_energy_eV": 8.11, "bare_electron_affinity_eV": 2.25}, "fit": "2 cells of Y₂GeO₅(110) on 3 of Rb₂P₃(111), with [1-10] along [10-1], in 157.2 Å² and 376 atoms; the film is strained by +4.9% and +0.4% in the plane and −1.9% along its normal", "values": {"valence_offset_eV": -3.22, "conduction_offset_eV": 1.29, "work_of_separation_J_per_m2": 0.6, "shortest_distance_across_A": 2.36, "interface_dipole_eV": 2.13, "alignment": "straddling (type I), with the lower conduction edge in Rb₂P₃ and the higher valence edge in Rb₂P₃"}, "standard_errors": {}, "definitions": {"valence_offset_eV": "The film's valence edge less the substrate's.", "conduction_offset_eV": "The film's conduction edge less the substrate's.", "work_of_separation_J_per_m2": "The energy to part the interface into two relaxed slabs, with the film still strained.", "shortest_distance_across_A": "The shortest distance between an atom of the substrate and one of the film.", "interface_dipole_eV": "How far joining raises the film's levels against the substrate's, from where a common vacuum level puts them."}, "search": ["the learned potential PET-MAD, with D3's dispersion, relaxed 32 placings, and has a work of separation of 0.68 J/m² for this one", "Rb₂P₃ ends, before relaxing and in one cell of its face, in Rb₂P, P₂ at 0.8 Å, P₂ at 2.5 Å", "Y₂GeO₅ ends, before relaxing and in one cell of its face, in GeO₂, O₂ at 0.3 Å, Y₂O at 0.8 Å, YGeO at 1.2 Å"], "other_endings": [], "bonding": "shortest distance across 2.36 Å (Ge–P, the film's atom first); contacts within 1.17 times their covalent radii and 0.7 Å of both atoms' shortest: Ge–P 1.3 per nm² at 2.36–2.46 Å, O–Rb 7.0 per nm² at 2.65–3.26 Å, Ge–Rb 0.6 per nm² at 3.35 Å", "structure": {"cell_A": [[3.059, 7.987, 0.0], [-16.626, 7.987, 0.0], [0.0, 0.0, 60.48]], "symbols": "Rb P Rb P P P P Rb P Rb Rb P Rb P P P P Rb P Rb Rb P Rb P P P P Rb P Rb Rb P Rb P P P P Rb P Rb Rb P Rb P P P P Rb P Rb Rb P Rb P P P P Rb P Rb Rb P Rb P P P P Rb P Rb Rb P Rb P P P P Rb P Rb Rb P Rb P P P P Rb P Rb Rb P Rb P P P P Rb P Rb Rb P Rb P P P P Rb P Rb Rb P Rb P P P P Rb P Rb O O Ge O O O Y Y O Ge Y O O O O Y Y O O O O Y Ge O Y Y O O O Ge O O O O Ge O O O Y Y O Ge Y O O O O Y Y O O O O Y Ge O Y Y O O O Ge O O O O Ge O O O Y Y O Ge Y O O O O Y Y O O O O Y Ge O Y Y O O O Ge O O O O Ge O O O Y Y O Ge Y O O O O Y Y O O O O Y Ge O Y Y O O O Ge O O O O Ge O O O Y Y O Ge Y O O O O Y Y O O O O Y Ge O Y Y O O O Ge O O O O Ge O O O Y Y O Ge Y O O O O Y Y O O O O Y Ge O Y Y O O O Ge O O O O Ge O O O Y Y O Ge Y O O O O Y Y O O O O Y Ge O Y Y O O O Ge O O O O Ge O O O Y Y O Ge Y O O O O Y Y O O O O Y Ge O Y Y O O O Ge O O", "substrate_atoms": 120, "positions_from_the_learned_potential_A": [[-6.84, 10.03, 7.31], [-3.58, 8.9, 7.3], [-8.05, 6.06, 7.61], [-4.8, 7.36, 8.16], [-3.63, 10.88, 8.11], [-6.11, 7.83, 9.81], [-4.86, 11.34, 9.83], [-8.14, 12.68, 10.51], [-6.12, 9.8, 10.67], [-9.45, 8.65, 10.69], [-6.36, 7.46, 13.28], [-9.69, 6.28, 13.29], [-4.61, 11.37, 13.47], [-7.89, 12.72, 14.08], [-9.69, 8.24, 14.17], [-5.66, 5.17, 15.76], [-4.39, 8.68, 15.85], [-7.67, 10.03, 16.46], [-5.66, 7.13, 16.64], [-8.98, 5.95, 16.65], [-5.92, 4.78, 19.26], [-6.18, 11.59, 19.26], [-4.17, 8.69, 19.44], [-7.45, 10.04, 20.05], [-9.24, 5.56, 20.14], [-8.72, 10.48, 21.73], [-10.51, 6.0, 21.82], [-7.23, 7.35, 22.43], [-5.21, 4.45, 22.61], [-5.48, 11.26, 22.62], [-8.96, 9.99, 25.31], [-5.7, 8.69, 25.41], [-10.36, 5.92, 25.62], [-7.09, 7.22, 26.12], [-5.81, 10.7, 26.24], [-8.22, 7.57, 27.9], [-6.85, 10.99, 28.13], [-6.7, 4.44, 28.16], [-8.43, 9.55, 28.65], [-4.89, 8.29, 28.87], [-3.33, 2.04, 7.31], [-0.08, 0.91, 7.3], [-1.49, 6.06, 7.61], [1.76, 7.36, 8.16], [-0.12, 2.89, 8.11], [0.45, 7.83, 9.81], [-1.36, 3.35, 9.83], [-4.64, 4.69, 10.51], [-2.62, 1.82, 10.67], [-2.88, 8.65, 10.69], [0.2, 7.46, 13.28], [-3.12, 6.28, 13.29], [-1.11, 3.39, 13.47], [-4.39, 4.74, 14.08], [-3.12, 8.24, 14.17], [0.9, 5.17, 15.76], [-0.89, 0.69, 15.85], [-4.17, 2.04, 16.46], [0.9, 7.13, 16.64], [-2.42, 5.95, 16.65], [0.64, 4.78, 19.26], [-2.68, 3.6, 19.26], [-0.67, 0.7, 19.44], [-3.95, 2.05, 20.05], [-2.68, 5.56, 20.14], [-2.15, 10.48, 21.73], [-3.95, 6.0, 21.82], [-0.67, 7.35, 22.43], [1.35, 4.45, 22.61], [-1.97, 3.27, 22.62], [-2.51, 9.96, 25.07], [0.89, 8.85, 25.08], [-3.78, 5.89, 25.38], [-0.35, 7.27, 25.81], [-2.3, 2.8, 25.97], [-1.74, 7.7, 27.37], [-3.65, 3.15, 27.58], [-0.84, 4.74, 28.44], [-1.72, 9.53, 28.43], [1.53, 8.64, 28.59], [-13.4, 10.03, 7.31], [-10.15, 8.9, 7.3], [-11.55, 14.05, 7.61], [-11.37, 7.36, 8.16], [-10.19, 10.88, 8.11], [-12.67, 7.83, 9.81], [-11.42, 11.34, 9.83], [-14.7, 12.68, 10.51], [-12.68, 9.8, 10.67], [-16.01, 8.65, 10.69], [-12.92, 7.46, 13.28], [-13.19, 14.27, 13.29], [-11.17, 11.37, 13.47], [-14.45, 12.72, 14.08], [-16.25, 8.24, 14.17], [-9.16, 13.16, 15.76], [-10.95, 8.68, 15.85], [-14.23, 10.03, 16.46], [-12.22, 7.13, 16.64], [-12.48, 13.94, 16.65], [-9.42, 12.77, 19.26], [-12.75, 11.59, 19.26], [-10.73, 8.69, 19.44], [-14.01, 10.04, 20.05], [-12.75, 13.55, 20.14], [-15.28, 10.48, 21.73], [-14.01, 13.98, 21.82], [-13.79, 7.35, 22.43], [-8.72, 12.44, 22.61], [-12.04, 11.26, 22.62], [-15.53, 10.23, 25.13], [-12.27, 9.0, 25.44], [-13.67, 14.1, 25.47], [-13.66, 7.6, 26.26], [-12.19, 11.02, 26.16], [-14.86, 8.15, 27.95], [-13.31, 11.65, 27.86], [-9.77, 12.87, 28.68], [-14.99, 10.32, 28.22], [-11.8, 8.82, 29.17], [-6.74, 9.03, 53.18], [-10.26, 13.24, 52.79], [-8.21, 8.61, 52.41], [-6.49, 5.78, 52.68], [-9.29, 7.26, 52.65], [-12.6, 8.85, 52.48], [-11.92, 6.77, 52.1], [-8.47, 5.27, 52.07], [-9.23, 9.96, 51.96], [-11.75, 13.41, 51.93], [-4.88, 9.09, 51.88], [-5.5, 11.18, 51.31], [-14.28, 6.95, 51.04], [-10.61, 5.19, 51.14], [-12.12, 12.0, 50.9], [-11.33, 9.87, 50.97], [-7.76, 11.09, 50.61], [-7.26, 8.59, 50.66], [-11.44, 7.7, 50.11], [-7.96, 5.83, 49.98], [-13.51, 9.6, 49.91], [-7.09, 3.68, 49.4], [-7.38, 7.39, 49.37], [-9.71, 10.76, 49.4], [-13.5, 7.58, 49.02], [-10.35, 6.21, 48.92], [-6.79, 11.87, 48.74], [-9.52, 13.51, 48.54], [-12.67, 15.23, 48.51], [-10.25, 11.95, 48.25], [-8.66, 7.68, 48.21], [-12.0, 11.93, 48.09], [-4.62, 11.39, 47.22], [-11.04, 7.51, 47.13], [-6.37, 11.29, 47.13], [-13.8, 8.23, 46.87], [-7.09, 9.73, 46.79], [-9.9, 11.33, 46.6], [-9.33, 9.0, 46.38], [-6.14, 7.67, 46.31], [-6.94, 12.52, 46.02], [-12.35, 7.77, 45.99], [-12.47, 11.47, 45.94], [-12.88, 13.58, 45.43], [-11.68, 9.26, 45.26], [-8.19, 7.5, 45.22], [-12.75, 6.4, 44.99], [-8.86, 12.2, 44.79], [-8.3, 5.33, 44.68], [-4.41, 11.13, 44.49], [-8.97, 10.02, 44.25], [-5.48, 8.26, 44.21], [-11.06, 11.93, 44.04], [-11.48, 14.04, 43.53], [-14.65, 9.76, 43.48], [-10.22, 5.02, 43.45], [-11.02, 9.86, 43.16], [-7.83, 8.53, 43.08], [-7.26, 6.2, 42.87], [-10.06, 7.8, 42.68], [-13.2, 9.31, 42.6], [-10.79, 6.24, 42.34], [-6.12, 10.01, 42.33], [-12.54, 6.13, 42.25], [-11.93, 13.63, 41.34], [-8.51, 9.75, 41.25], [-6.9, 5.54, 41.25], [-11.27, 10.46, 41.0], [-7.62, 3.98, 40.91], [-10.43, 5.58, 40.72], [-6.8, 11.23, 40.51], [-13.45, 9.9, 40.43], [-7.47, 6.77, 40.15], [-9.82, 10.01, 40.11], [-9.94, 13.71, 40.06], [-13.41, 7.83, 39.55], [-9.15, 11.5, 39.38], [-5.66, 9.74, 39.34], [-10.22, 8.63, 39.11], [-9.39, 6.45, 38.91], [-5.77, 7.56, 38.81], [-11.73, 13.37, 38.61], [-6.44, 12.26, 38.37], [-12.79, 10.5, 38.34], [-11.59, 6.18, 38.16], [-12.0, 8.29, 37.65], [-12.12, 11.99, 37.6], [-7.69, 7.25, 37.57], [-8.49, 12.1, 37.28], [-5.3, 10.76, 37.2], [-14.57, 8.44, 36.99], [-7.53, 10.03, 36.8], [-10.67, 11.54, 36.72], [-8.26, 8.48, 36.46], [-13.43, 12.24, 36.46], [-10.01, 8.37, 36.37], [-12.46, 7.93, 35.46], [-5.98, 12.09, 35.38], [-14.21, 7.84, 35.35], [-8.72, 12.77, 35.18], [-11.87, 14.25, 35.05], [-7.9, 7.83, 34.84], [-7.35, 5.54, 34.69], [-10.87, 12.24, 34.6], [-14.79, 9.03, 34.21], [-7.32, 12.26, 34.26], [-10.52, 8.02, 34.2], [-10.89, 10.14, 33.77], [-9.76, 5.76, 33.44], [-12.96, 12.09, 33.48], [-7.76, 10.78, 33.47], [-6.87, 8.75, 33.01], [-13.02, 9.91, 32.84], [-12.33, 7.76, 32.72], [-7.04, 6.59, 32.46], [-9.96, 12.83, 32.6], [-9.1, 8.49, 32.22], [-9.57, 10.65, 31.9], [-12.63, 6.35, 31.69], [-5.37, 9.83, 31.43], [-9.12, 6.43, 31.43], [-12.59, 12.93, 31.44], [-11.77, 10.86, 31.17], [-8.01, 4.57, 30.65], [-11.21, 6.39, 30.65], [-6.07, 11.15, 30.47], [-11.04, 14.32, 30.72], [-7.73, 11.48, 30.87], [0.04, 1.05, 53.18], [-3.47, 5.26, 52.79], [1.63, 8.61, 52.41], [-13.27, 13.76, 52.68], [0.55, 7.26, 52.65], [-2.76, 8.85, 52.48], [-2.08, 6.77, 52.1], [1.37, 5.27, 52.07], [-2.45, 1.97, 51.96], [-4.97, 5.43, 51.93], [-14.72, 9.09, 51.88], [-15.35, 11.18, 51.31], [-4.44, 6.95, 51.04], [-0.77, 5.19, 51.14], [-5.34, 4.01, 50.9], [-1.49, 9.87, 50.97], [-0.98, 3.11, 50.61], [-0.47, 0.61, 50.66], [-1.6, 7.7, 50.11], [1.88, 5.83, 49.98], [-3.67, 9.6, 49.91], [-13.88, 11.66, 49.4], [2.46, 7.39, 49.37], [-2.92, 2.77, 49.4], [-3.66, 7.58, 49.02], [-0.51, 6.21, 48.92], [-0.01, 3.89, 48.74], [-2.73, 5.52, 48.54], [-5.89, 7.24, 48.51], [-3.47, 3.96, 48.25], [1.19, 7.68, 48.21], [-5.22, 3.95, 48.09], [-14.46, 11.39, 47.22], [-1.2, 7.51, 47.13], [0.41, 3.3, 47.13], [-3.96, 8.23, 46.87], [-0.31, 1.74, 46.79], [-3.12, 3.34, 46.6], [0.52, 9.0, 46.38], [-12.92, 15.65, 46.31], [-0.16, 4.53, 46.02], [-2.51, 7.77, 45.99], [-5.68, 3.49, 45.94], [-6.09, 5.6, 45.43], [-1.83, 9.26, 45.26], [1.65, 7.5, 45.22], [-2.9, 6.4, 44.99], [-2.07, 4.21, 44.79], [1.54, 5.33, 44.68], [-14.26, 11.13, 44.49], [-2.18, 2.04, 44.25], [-15.32, 8.26, 44.21], [-4.28, 3.94, 44.04], [-4.69, 6.05, 43.53], [-4.81, 9.76, 43.48], [-0.38, 5.02, 43.45], [-1.17, 9.86, 43.16], [-1.05, 0.54, 43.08], [-14.04, 14.19, 42.87], [-0.22, 7.8, 42.68], [-3.35, 9.31, 42.6], [-0.95, 6.24, 42.34], [0.67, 2.02, 42.33], [-2.7, 6.13, 42.25], [-5.14, 5.64, 41.34], [-1.73, 1.76, 41.25], [-13.68, 13.52, 41.25], [-4.49, 2.48, 41.0], [-14.41, 11.97, 40.91], [-0.59, 5.58, 40.72], [-0.01, 3.25, 40.51], [-3.61, 9.9, 40.43], [2.37, 6.77, 40.15], [-3.04, 2.02, 40.11], [-3.15, 5.72, 40.06], [-3.56, 7.83, 39.55], [-2.36, 3.51, 39.38], [-15.5, 9.74, 39.34], [-0.37, 8.63, 39.11], [0.46, 6.45, 38.91], [-15.61, 7.56, 38.81], [-4.94, 5.38, 38.61], [0.35, 4.27, 38.37], [-2.95, 10.5, 38.34], [-1.75, 6.18, 38.16], [-2.16, 8.29, 37.65], [-5.33, 4.01, 37.6], [2.15, 7.25, 37.57], [-1.7, 4.11, 37.28], [-15.14, 10.76, 37.2], [-4.73, 8.44, 36.99], [-0.75, 2.05, 36.8], [-3.88, 3.56, 36.72], [1.58, 8.48, 36.46], [-6.64, 4.26, 36.46], [-0.17, 8.37, 36.37], [-2.62, 7.9, 35.45], [0.83, 4.03, 35.35], [-4.37, 7.83, 35.33], [-1.96, 4.69, 35.15], [-5.08, 6.26, 35.02], [1.95, 7.88, 34.82], [-14.09, 13.55, 34.7], [-4.13, 4.21, 34.6], [-4.9, 9.01, 34.14], [-0.53, 4.25, 34.26], [-0.71, 8.05, 34.2], [-4.11, 2.15, 33.66], [0.09, 5.82, 33.6], [-6.21, 4.05, 33.52], [-0.94, 2.92, 33.22], [-0.07, 0.79, 32.96], [-3.22, 9.91, 32.65], [-2.46, 7.75, 32.62], [-13.82, 14.56, 32.43], [-3.36, 4.86, 32.55], [0.72, 8.49, 32.12], [-2.85, 2.65, 31.79], [-2.8, 6.32, 31.62], [-15.0, 9.74, 31.65], [0.71, 6.33, 31.61], [-5.71, 5.03, 31.59], [-5.05, 2.97, 31.15], [1.66, 4.48, 30.71], [-1.3, 5.95, 30.8], [0.97, 2.84, 30.46], [-4.26, 6.45, 30.66], [-0.78, 2.64, 30.42]], "relaxed_positions_A": [[-6.84, 10.03, 7.31], [-3.58, 8.9, 7.3], [-8.05, 6.06, 7.61], [-4.8, 7.36, 8.16], [-3.63, 10.88, 8.11], [-6.11, 7.83, 9.81], [-4.86, 11.34, 9.83], [-8.14, 12.68, 10.51], [-6.12, 9.8, 10.67], [-9.45, 8.65, 10.69], [-6.36, 7.46, 13.28], [-9.69, 6.28, 13.29], [-4.61, 11.37, 13.47], [-7.89, 12.72, 14.08], [-9.69, 8.24, 14.17], [-5.66, 5.17, 15.76], [-4.39, 8.68, 15.85], [-7.67, 10.03, 16.46], [-5.66, 7.13, 16.64], [-8.98, 5.95, 16.65], [-5.92, 4.78, 19.26], [-6.18, 11.59, 19.26], [-4.17, 8.69, 19.44], [-7.45, 10.04, 20.05], [-9.24, 5.56, 20.14], [-8.72, 10.48, 21.73], [-10.51, 6.0, 21.82], [-7.23, 7.35, 22.43], [-5.21, 4.45, 22.61], [-5.48, 11.26, 22.62], [-8.94, 10.04, 25.37], [-5.7, 8.7, 25.37], [-10.43, 5.95, 25.52], [-7.09, 7.21, 26.01], [-5.75, 10.66, 26.31], [-8.23, 7.5, 27.78], [-6.88, 10.93, 28.13], [-6.64, 4.38, 28.18], [-8.23, 9.34, 28.86], [-4.78, 8.28, 28.79], [-3.33, 2.04, 7.31], [-0.08, 0.91, 7.3], [-1.49, 6.06, 7.61], [1.76, 7.36, 8.16], [-0.12, 2.89, 8.11], [0.45, 7.83, 9.81], [-1.36, 3.35, 9.83], [-4.64, 4.69, 10.51], [-2.62, 1.82, 10.67], [-2.88, 8.65, 10.69], [0.2, 7.46, 13.28], [-3.12, 6.28, 13.29], [-1.11, 3.39, 13.47], [-4.39, 4.74, 14.08], [-3.12, 8.24, 14.17], [0.9, 5.17, 15.76], [-0.89, 0.69, 15.85], [-4.17, 2.04, 16.46], [0.9, 7.13, 16.64], [-2.42, 5.95, 16.65], [0.64, 4.78, 19.26], [-2.68, 3.6, 19.26], [-0.67, 0.7, 19.44], [-3.95, 2.05, 20.05], [-2.68, 5.56, 20.14], [-2.15, 10.48, 21.73], [-3.95, 6.0, 21.82], [-0.67, 7.35, 22.43], [1.35, 4.45, 22.61], [-1.97, 3.27, 22.62], [-2.39, 9.91, 25.12], [0.89, 8.88, 25.02], [-3.65, 5.89, 25.36], [-0.27, 7.24, 25.83], [-2.23, 2.81, 26.0], [-1.63, 7.68, 27.43], [-3.63, 3.19, 27.59], [-0.82, 4.71, 28.42], [-1.59, 9.52, 28.52], [1.58, 8.65, 28.42], [-13.4, 10.03, 7.31], [-10.15, 8.9, 7.3], [-11.55, 14.05, 7.61], [-11.37, 7.36, 8.16], [-10.19, 10.88, 8.11], [-12.67, 7.83, 9.81], [-11.42, 11.34, 9.83], [-14.7, 12.68, 10.51], [-12.68, 9.8, 10.67], [-16.01, 8.65, 10.69], [-12.92, 7.46, 13.28], [-13.19, 14.27, 13.29], [-11.17, 11.37, 13.47], [-14.45, 12.72, 14.08], [-16.25, 8.24, 14.17], [-9.16, 13.16, 15.76], [-10.95, 8.68, 15.85], [-14.23, 10.03, 16.46], [-12.22, 7.13, 16.64], [-12.48, 13.94, 16.65], [-9.42, 12.77, 19.26], [-12.75, 11.59, 19.26], [-10.73, 8.69, 19.44], [-14.01, 10.04, 20.05], [-12.75, 13.55, 20.14], [-15.28, 10.48, 21.73], [-14.01, 13.98, 21.82], [-13.79, 7.35, 22.43], [-8.72, 12.44, 22.61], [-12.04, 11.26, 22.62], [-15.56, 10.26, 25.13], [-12.2, 9.05, 25.51], [-13.67, 14.11, 25.45], [-13.67, 7.67, 26.21], [-12.14, 11.07, 26.23], [-14.77, 8.16, 28.0], [-13.28, 11.69, 27.95], [-9.76, 12.88, 28.66], [-14.96, 10.34, 28.22], [-11.79, 8.86, 29.17], [-6.77, 9.04, 53.15], [-10.29, 13.25, 52.76], [-8.24, 8.62, 52.38], [-6.52, 5.79, 52.65], [-9.32, 7.27, 52.63], [-12.63, 8.86, 52.45], [-11.95, 6.78, 52.08], [-8.5, 5.28, 52.04], [-9.26, 9.97, 51.93], [-11.78, 13.42, 51.9], [-4.91, 9.1, 51.85], [-5.53, 11.19, 51.28], [-14.31, 6.96, 51.01], [-10.64, 5.2, 51.11], [-12.15, 12.01, 50.87], [-11.36, 9.87, 50.94], [-7.79, 11.1, 50.59], [-7.29, 8.6, 50.64], [-11.47, 7.71, 50.09], [-7.99, 5.84, 49.96], [-13.54, 9.6, 49.88], [-7.12, 3.69, 49.38], [-7.41, 7.4, 49.34], [-9.74, 10.77, 49.37], [-13.53, 7.59, 49.0], [-10.38, 6.22, 48.89], [-6.82, 11.88, 48.72], [-9.55, 13.52, 48.52], [-12.7, 15.24, 48.48], [-10.28, 11.96, 48.23], [-8.68, 7.69, 48.18], [-12.03, 11.94, 48.07], [-4.64, 11.4, 47.19], [-11.07, 7.52, 47.11], [-6.4, 11.29, 47.11], [-13.83, 8.24, 46.85], [-7.12, 9.74, 46.76], [-9.93, 11.34, 46.58], [-9.36, 9.01, 46.36], [-6.17, 7.68, 46.28], [-6.97, 12.52, 46.0], [-12.38, 7.78, 45.96], [-12.5, 11.48, 45.92], [-12.91, 13.59, 45.4], [-11.71, 9.27, 45.23], [-8.22, 7.51, 45.19], [-12.78, 6.4, 44.96], [-8.89, 12.21, 44.76], [-8.33, 5.33, 44.66], [-4.44, 11.14, 44.46], [-9.0, 10.03, 44.22], [-5.51, 8.27, 44.19], [-11.09, 11.94, 44.02], [-11.51, 14.05, 43.5], [-14.68, 9.76, 43.45], [-10.25, 5.03, 43.43], [-11.05, 9.87, 43.14], [-7.86, 8.54, 43.05], [-7.29, 6.21, 42.84], [-10.09, 7.81, 42.65], [-13.23, 9.31, 42.57], [-10.82, 6.25, 42.31], [-6.15, 10.02, 42.31], [-12.57, 6.14, 42.23], [-11.96, 13.64, 41.32], [-8.54, 9.76, 41.23], [-6.93, 5.54, 41.23], [-11.3, 10.47, 40.97], [-7.65, 3.99, 40.88], [-10.46, 5.59, 40.7], [-6.83, 11.24, 40.48], [-13.48, 9.91, 40.4], [-7.5, 6.77, 40.12], [-9.85, 10.02, 40.09], [-9.97, 13.72, 40.04], [-13.44, 7.84, 39.53], [-9.18, 11.51, 39.35], [-5.69, 9.75, 39.32], [-10.25, 8.64, 39.08], [-9.42, 6.46, 38.88], [-5.8, 7.57, 38.78], [-11.76, 13.38, 38.58], [-6.47, 12.27, 38.34], [-12.82, 10.51, 38.31], [-11.62, 6.19, 38.14], [-12.03, 8.3, 37.63], [-12.15, 12.0, 37.57], [-7.72, 7.26, 37.55], [-8.52, 12.11, 37.26], [-5.33, 10.77, 37.18], [-14.6, 8.45, 36.97], [-7.56, 10.04, 36.78], [-10.7, 11.55, 36.69], [-8.29, 8.49, 36.44], [-13.46, 12.25, 36.43], [-10.04, 8.38, 36.35], [-12.5, 7.97, 35.44], [-6.01, 12.1, 35.38], [-14.25, 7.85, 35.32], [-8.75, 12.78, 35.17], [-11.9, 14.26, 35.03], [-7.92, 7.84, 34.82], [-7.38, 5.56, 34.67], [-10.91, 12.25, 34.58], [-14.84, 9.04, 34.19], [-7.36, 12.27, 34.25], [-10.55, 8.02, 34.18], [-10.91, 10.15, 33.77], [-9.8, 5.76, 33.42], [-12.99, 12.1, 33.46], [-7.78, 10.78, 33.46], [-6.9, 8.75, 32.97], [-13.05, 9.91, 32.85], [-12.37, 7.76, 32.71], [-7.08, 6.58, 32.46], [-9.94, 12.83, 32.62], [-9.16, 8.49, 32.24], [-9.62, 10.65, 31.91], [-12.66, 6.34, 31.68], [-5.39, 9.85, 31.44], [-9.16, 6.42, 31.43], [-12.66, 12.92, 31.39], [-11.78, 10.86, 31.19], [-8.07, 4.57, 30.63], [-11.24, 6.38, 30.65], [-6.12, 11.15, 30.46], [-11.07, 14.27, 30.72], [-7.79, 11.46, 30.84], [0.01, 1.05, 53.15], [-3.5, 5.26, 52.76], [1.6, 8.62, 52.38], [-13.3, 13.77, 52.65], [0.52, 7.27, 52.63], [-2.79, 8.86, 52.45], [-2.11, 6.78, 52.08], [1.34, 5.28, 52.04], [-2.48, 1.98, 51.93], [-5.0, 5.44, 51.9], [-14.75, 9.1, 51.85], [-15.38, 11.19, 51.28], [-4.47, 6.96, 51.01], [-0.8, 5.2, 51.11], [-5.37, 4.02, 50.87], [-1.52, 9.87, 50.94], [-1.01, 3.12, 50.59], [-0.5, 0.62, 50.64], [-1.63, 7.71, 50.09], [1.85, 5.84, 49.96], [-3.7, 9.6, 49.88], [-13.91, 11.67, 49.38], [2.43, 7.4, 49.34], [-2.95, 2.78, 49.37], [-3.69, 7.59, 49.0], [-0.54, 6.22, 48.89], [-0.04, 3.9, 48.72], [-2.76, 5.53, 48.52], [-5.92, 7.25, 48.48], [-3.5, 3.97, 48.23], [1.16, 7.69, 48.18], [-5.25, 3.96, 48.07], [-14.49, 11.4, 47.19], [-1.23, 7.52, 47.11], [0.38, 3.31, 47.11], [-3.99, 8.24, 46.85], [-0.34, 1.75, 46.76], [-3.15, 3.35, 46.58], [0.49, 9.01, 46.36], [-12.95, 15.66, 46.28], [-0.19, 4.54, 46.0], [-2.54, 7.78, 45.96], [-5.71, 3.5, 45.92], [-6.12, 5.61, 45.4], [-1.86, 9.27, 45.23], [1.63, 7.51, 45.19], [-2.93, 6.4, 44.96], [-2.1, 4.22, 44.76], [1.51, 5.33, 44.66], [-14.29, 11.14, 44.46], [-2.21, 2.05, 44.22], [-15.35, 8.27, 44.19], [-4.31, 3.95, 44.02], [-4.72, 6.06, 43.5], [-4.84, 9.76, 43.45], [-0.41, 5.03, 43.43], [-1.2, 9.87, 43.14], [-1.08, 0.55, 43.05], [-14.07, 14.2, 42.84], [-0.25, 7.81, 42.65], [-3.38, 9.31, 42.57], [-0.98, 6.25, 42.31], [0.64, 2.03, 42.31], [-2.73, 6.14, 42.23], [-5.17, 5.65, 41.32], [-1.76, 1.77, 41.23], [-13.71, 13.53, 41.23], [-4.52, 2.49, 40.97], [-14.44, 11.98, 40.88], [-0.62, 5.59, 40.7], [-0.04, 3.26, 40.48], [-3.64, 9.91, 40.4], [2.34, 6.77, 40.12], [-3.07, 2.03, 40.09], [-3.18, 5.73, 40.04], [-3.59, 7.84, 39.53], [-2.39, 3.52, 39.35], [-15.53, 9.75, 39.32], [-0.4, 8.64, 39.08], [0.43, 6.46, 38.88], [-15.64, 7.57, 38.78], [-4.97, 5.39, 38.58], [0.32, 4.28, 38.34], [-2.98, 10.51, 38.31], [-1.78, 6.19, 38.14], [-2.19, 8.3, 37.63], [-5.36, 4.01, 37.57], [2.13, 7.26, 37.55], [-1.73, 4.12, 37.26], [-15.17, 10.77, 37.18], [-4.76, 8.45, 36.97], [-0.78, 2.06, 36.78], [-3.91, 3.56, 36.69], [1.55, 8.49, 36.44], [-6.67, 4.27, 36.43], [-0.2, 8.38, 36.35], [-2.64, 7.93, 35.43], [0.79, 4.05, 35.34], [-4.4, 7.83, 35.31], [-2.0, 4.7, 35.13], [-5.1, 6.26, 35.01], [1.93, 7.89, 34.79], [-14.13, 13.56, 34.66], [-4.16, 4.19, 34.57], [-4.94, 9.0, 34.11], [-0.56, 4.27, 34.24], [-0.73, 8.06, 34.16], [-4.14, 2.15, 33.63], [0.08, 5.82, 33.57], [-6.24, 4.05, 33.51], [-0.99, 2.93, 33.22], [-0.12, 0.81, 32.9], [-3.26, 9.92, 32.64], [-2.48, 7.75, 32.6], [-13.86, 14.57, 32.4], [-3.42, 4.84, 32.53], [0.67, 8.48, 32.15], [-2.89, 2.63, 31.72], [-2.84, 6.31, 31.63], [-14.99, 9.75, 31.66], [0.66, 6.34, 31.56], [-5.74, 5.04, 31.58], [-5.12, 2.98, 31.15], [1.62, 4.47, 30.72], [-1.35, 5.87, 30.84], [0.97, 2.81, 30.43], [-4.3, 6.48, 30.68], [-0.77, 2.54, 30.47]], "largest_force_eV_per_A": 0.022}, "notes_on_the_results": {"warnings": ["In the slab of Y₂GeO₅, the elements' potentials have shifted from the bulk's by amounts that differ by 0.26 eV, and their mean places its edges."]}, "run_times": ["structure search with the learned potential PET-MAD and D3 (376 atoms): 1,394 s on 16 vCPUs (AMD EPYC).", "r²SCAN+rVV10 potentials and edges of a bulk crystal in our DFT code, 2 runs (10 to 32 atoms): 9 to 24 s each on 16 vCPUs (Intel Xeon).", "HSE06 band edges of a bulk crystal in our DFT code (10 atoms): 11 s on 16 vCPUs (AMD EPYC).", "HSE06 band edges of a bulk crystal in our DFT code (32 atoms): 8 s on 60 vCPUs (AMD EPYC).", "r²SCAN+rVV10 relaxation of a slab in our DFT code (376 atoms): 1,931 s on 60 vCPUs (Intel Xeon).", "r²SCAN+rVV10 single point of a slab in our DFT code, 2 runs (256 to 376 atoms): 206 to 515 s each on 60 vCPUs (Intel Xeon).", "r²SCAN+rVV10 relaxation of a slab in our DFT code, 2 runs (120 to 256 atoms): 129 to 415 s each on 16 vCPUs (AMD EPYC).", "r²SCAN+rVV10 single point of a slab in our DFT code (120 atoms): 98 s on 16 vCPUs (AMD EPYC)."]}